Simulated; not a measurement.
{"formula": "MgP2", "space_group": "Cmce", "property": "Bader charges", "method": {"name": "r²SCAN, with Bader's analysis of the density", "program": "our DFT code", "known_error": "In our tests on over 100 crystals, our DFT code's and VASP's mean charges of an element differed by 0.01 e in the median, and by about 0.3 e at most, in perchlorates, where our DFT code's match a calculation with all the electrons."}, "notes": ["A Bader charge is not an oxidation state: in a salt it's usually smaller, and in an alloy it also counts how the atoms share the space.", "Our own script averages the atoms' charges, and gives any maximum of the density on a bond between two like atoms of a non-metal or metalloid to those atoms."], "caution": "The crystal's structure or ground state is in some doubt; see the notes after the results.", "values": {"mean_charges_e": {"Mg": 1.64, "P": -0.82}, "mean_basin_volumes_Å3": {"Mg": 6.3, "P": 25.0}}, "structure": {"cell": {"a": 7.445, "b": 8.331, "c": 10.891}, "sites": [["Mg", "4a", 0, 0, 0], ["Mg", "8f", 0, 0.1859, 0.357], ["P", "8f", 0, 0.2212, 0.6141], ["P", "16g", 0.2303, 0.0632, 0.6501]], "relaxed_in": "r²SCAN", "starting_structure": "a guess, made by putting other elements into another crystal's structure, and relaxing or resizing it with learned potentials"}, "ground_state": {"method": "r²SCAN", "program": "our DFT code", "energy_above_hull_meV_per_atom": 66, "magnetic_order": "none"}, "notes_on_the_results": {"notes": ["The remaining notes are on the crystal's structure and ground state.", "Another structure of this formula, one built by analogy with a form of ZnP₂, in space group P4_32_12, lies 5 meV per atom below the crystal.", "At its size, the gap in r²SCAN is typically 20 to 40% too narrow, by our tests, and can be under half the real one."]}, "run_times": {"this_property": ["Our DFT code, r²SCAN single point with Bader charges (18 atoms, 144 k-points): 25 s on 4 vCPUs (AMD EPYC)."]}}